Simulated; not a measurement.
{"material": "Pm-3m BaSnO₃(100) on P6₃mc CdS(10-10)", "family": "junctions of semiconductors and insulators", "design": {"substrate": "CdS", "film": "BaSnO3", "fit": 1}, "method": "One abrupt interface between two stoichiometric slabs in vacuum, at 0 K, with the film strained to the substrate. Indices are on the axes of each space group's standard setting. Each crystal was relaxed beforehand in r²SCAN+rVV10 in VASP. The learned potential PET-MAD ranked its faces and endings, and with D3 chose the arrangement, and but for magnetic metals and some other magnets set the film's thinning and inner displacements and each slab's far face, which DFT holds as they are. r²SCAN+rVV10 in our DFT code (PAW, 480 eV, dipole correction) relaxed up to 6 Å on each side of the interface, and the same atoms of each slab alone, for up to three pairs of endings. The values are those of the pair with the highest work of separation less the cost of its two cuts, which is the potential's less what the bare slabs gain in DFT. Band edges are those of the unstrained bulk crystals in HSE06, plus any spin–orbit shift from r²SCAN in VASP, lined up by the atoms' potentials in each slab's middle, and followed to the interface along any field there.", "check_against_measurements": {"summary": "The valence offsets were compared with published measurements on 103 pairs, whatever face was measured, and the conduction offsets on 40, many of them derived from measured gaps. They were 0.91 and 0.93 eV off (root mean square). Half of the valence offsets were within 0.38 eV, but 19 missed by over 1 eV, and the worst by 3.9 eV. Sorted afterwards, those with a face that is said to be made neutral by a partly filled plane, or with a warning of a field, did no better than predicting no change, and those with a gap of over 6 eV were about 1.2 eV off. The work and the dipole are unchecked. About a fifth of the library was added after this comparison: most of its magnets, ordered alloys and semimetals, every crystal of over 24 atoms, and those with Pr, Nd or a noble gas.", "properties": {"valence offset": {"bar": "missed, with a mean error in a change of 0.92 eV, against a bar of 0.35 and 1.76 for predicting no change", "least_change_taken_as_resolved": "0.95 eV"}, "conduction offset": {"bar": "missed, with a mean error in a change of 0.70 eV, against a bar of 0.35 and 1.42 for predicting no change", "least_change_taken_as_resolved": "0.95 eV"}}}, "warnings": ["Nothing tests how far the two crystals would react in time, or whether this interface could be grown. Other faces, endings or oxygen contents can give very different values."], "caution": "Some of these results are doubtful; see the notes after them.", "substrate": {"formula": "CdS", "space_group": "P6_3mc", "lattice_lengths_A": [4.149, 4.149, 6.761], "face": "(10-10)", "cells_in_the_ending": 1, "outer_planes_before_relaxing": "CdS, CdS at 1.2 Å", "on_the_relaxed_bare_face": "each element's outermost atom lies at a depth of 0.0 Å for S and 0.8 Å for Cd", "hse06_gap_eV": 2.19, "r2scan_rvv10_gap_without_spin_orbit_coupling_eV": 1.59, "spin_orbit_coupling_included": true, "bare_ionisation_energy_eV": 6.74, "bare_electron_affinity_eV": 4.55}, "film": {"formula": "BaSnO3", "space_group": "Pm-3m", "lattice_lengths_A": [4.123, 4.123, 4.123], "face": "(100)", "cells_in_the_ending": 1, "outer_planes_before_relaxing": "SnO₂, BaO at 2.1 Å", "on_the_relaxed_bare_face": "each element's outermost atom lies at a depth of 0.0 Å for O, 0.1 Å for Sn and 2.0 Å for Ba", "note": "The lattice lengths are the unstrained crystal's, and the bare levels the strained film's.", "hse06_gap_eV": 2.58, "r2scan_rvv10_gap_without_spin_orbit_coupling_eV": 1.63, "spin_orbit_coupling_included": true, "bare_ionisation_energy_eV": 6.91, "bare_electron_affinity_eV": 4.32}, "fit": "5 cells of BaSnO₃(100) on 3 of CdS(10-10), with [010] along [1-210], in 84.2 Å² and 197 atoms; the film is strained by +0.6% and −1.6% in the plane and +0.5% along its normal", "values": {"valence_offset_eV": -1.52, "conduction_offset_eV": -1.13, "work_of_separation_J_per_m2": 0.87, "shortest_distance_across_A": 2.25, "interface_dipole_eV": -1.35, "alignment": "staggered (type II), with the lower conduction edge in BaSnO₃ and the higher valence edge in CdS"}, "standard_errors": {}, "definitions": {"valence_offset_eV": "The film's valence edge less the substrate's.", "conduction_offset_eV": "The film's conduction edge less the substrate's.", "work_of_separation_J_per_m2": "The energy to part the interface into two relaxed slabs, with the film still strained.", "shortest_distance_across_A": "The shortest distance between an atom of the substrate and one of the film.", "interface_dipole_eV": "How far joining raises the film's levels against the substrate's, from where a common vacuum level puts them."}, "search": ["the learned potential PET-MAD, with D3's dispersion, relaxed 32 placings of 2 pairs of endings, and has a work of separation of 0.88 J/m² for this one", "CdS ends, before relaxing and in one cell of its face, in CdS, CdS at 1.2 Å", "BaSnO₃ ends, before relaxing and in one cell of its face, in SnO₂, BaO at 2.1 Å"], "other_endings": ["in the same DFT with BaSnO₃ ending in BaO, SnO₂ at 2.1 Å, which ranks 0.22 J/m² behind: valence offset −0.95 eV, conduction offset −0.56 eV, dipole −2.78 eV and work of separation 0.65 J/m², with a bare ionisation energy of 4.91 eV for BaSnO₃ and O–Cd nearest across (its joined cell's furthest atom, of Cd, moved 0.60 Å)"], "bonding": "shortest distance across 2.25 Å (O–Cd, the film's atom first); contacts within 1.17 times their covalent radii and 0.7 Å of both atoms' shortest: O–Cd 4.8 per nm² at 2.25–2.37 Å, Sn–S 3.6 per nm² at 2.49–2.60 Å", "structure": {"cell_A": [[4.149, 0.0, 0.0], [0.0, 20.282, 0.0], [0.0, 0.0, 53.76]], "symbols": "Cd S Cd S Cd S Cd S Cd S Cd S Cd S Cd S Cd S Cd S Cd S Cd S Cd S Cd S Cd S Cd S Cd S Cd S Cd S Cd S Cd S Cd S Cd S Cd S Cd S Cd S Cd S Cd S Cd S Cd S Cd S Cd S Cd S Cd S Cd S Cd S Ba O Sn O O Ba O Sn O O Ba O Sn O O Ba O Sn O O Ba O Sn O O Ba O Sn O O Ba O Sn O O Ba O Sn O O Ba O Sn O O Ba O Sn O O Ba O Sn O O Ba O Sn O O Ba O Sn O O Ba O Sn O O Ba O Sn O O Ba O Sn O O Ba O Sn O O Ba O Sn O O Ba O Sn O O Ba O Sn O O Ba O Sn O O Ba O Sn O O Ba O Sn O O Ba O Sn O O Ba O Sn O O", "substrate_atoms": 72, "positions_from_the_learned_potential_A": [[2.08, 19.83, 7.61], [2.07, 4.02, 6.86], [0.0, 3.36, 8.1], [0.0, 0.77, 8.25], [0.0, 20.23, 10.67], [0.0, 4.18, 10.57], [2.07, 3.38, 11.79], [2.07, 0.84, 11.79], [2.07, 0.0, 14.19], [2.07, 4.22, 14.19], [0.0, 3.38, 15.39], [0.0, 0.84, 15.39], [4.15, 0.0, 17.78], [4.15, 4.22, 17.78], [2.07, 3.38, 18.98], [2.07, 0.84, 18.98], [2.07, 0.0, 21.38], [2.07, 4.22, 21.38], [0.0, 3.5, 22.61], [4.13, 0.98, 22.38], [3.8, 20.01, 24.5], [0.76, 4.12, 24.98], [3.15, 2.72, 25.95], [1.85, 0.61, 25.8], [2.08, 6.3, 7.61], [2.07, 10.78, 6.86], [0.0, 10.13, 8.1], [0.0, 7.54, 8.25], [0.0, 6.71, 10.67], [0.0, 10.94, 10.57], [2.07, 10.14, 11.79], [2.07, 7.6, 11.79], [2.07, 6.76, 14.19], [2.07, 10.98, 14.19], [0.0, 10.14, 15.39], [0.0, 7.6, 15.39], [4.15, 6.76, 17.78], [4.15, 10.98, 17.78], [2.07, 10.14, 18.98], [2.07, 7.6, 18.98], [2.07, 6.76, 21.38], [2.07, 10.98, 21.38], [4.15, 10.29, 22.77], [4.13, 7.64, 22.54], [4.03, 6.52, 24.84], [0.54, 11.22, 25.08], [3.5, 9.72, 26.65], [1.98, 7.69, 25.74], [2.08, 13.07, 7.61], [2.07, 17.54, 6.86], [0.0, 16.89, 8.1], [0.0, 14.3, 8.25], [0.0, 13.47, 10.67], [0.0, 17.7, 10.57], [2.07, 16.9, 11.79], [2.07, 14.36, 11.79], [2.07, 13.52, 14.19], [2.07, 17.74, 14.19], [0.0, 16.9, 15.39], [0.0, 14.36, 15.39], [4.15, 13.52, 17.78], [4.15, 17.74, 17.78], [2.07, 16.9, 18.98], [2.07, 14.36, 18.98], [2.07, 13.52, 21.38], [2.07, 17.74, 21.38], [4.09, 16.79, 22.58], [4.13, 14.29, 22.59], [3.97, 13.65, 25.17], [0.69, 17.84, 24.72], [3.54, 17.62, 26.75], [1.92, 15.04, 25.79], [3.63, 1.54, 46.78], [1.55, 19.79, 46.9], [1.55, 19.79, 44.85], [3.63, 19.79, 44.84], [1.55, 1.54, 44.82], [3.63, 1.54, 42.75], [1.55, 19.8, 42.78], [1.55, 19.8, 40.71], [3.63, 19.8, 40.71], [1.55, 1.54, 40.71], [3.63, 1.54, 38.63], [1.55, 19.8, 38.63], [1.55, 19.8, 36.56], [3.63, 19.8, 36.56], [1.55, 1.54, 36.56], [3.63, 1.54, 34.49], [1.55, 19.8, 34.49], [1.56, 19.79, 32.42], [3.64, 19.8, 32.39], [1.55, 1.54, 32.39], [3.6, 1.51, 30.4], [1.59, 19.71, 30.29], [1.6, 19.88, 28.21], [3.69, 19.64, 28.19], [1.48, 1.61, 28.61], [3.63, 17.77, 46.78], [1.55, 15.74, 46.9], [1.55, 15.74, 44.85], [3.63, 15.74, 44.84], [1.55, 17.77, 44.82], [3.63, 17.77, 42.75], [1.55, 15.74, 42.78], [1.55, 15.74, 40.71], [3.63, 15.74, 40.71], [1.55, 17.77, 40.71], [3.63, 17.77, 38.63], [1.55, 15.74, 38.63], [1.55, 15.74, 36.56], [3.63, 15.74, 36.56], [1.55, 17.77, 36.56], [3.63, 17.77, 34.49], [1.55, 15.74, 34.49], [1.57, 15.75, 32.41], [3.64, 15.73, 32.39], [1.57, 17.77, 32.42], [3.66, 17.76, 30.34], [1.6, 15.83, 30.29], [1.61, 15.61, 28.2], [3.71, 15.89, 28.29], [1.65, 17.78, 27.93], [3.63, 13.71, 46.78], [1.55, 11.68, 46.9], [1.55, 11.68, 44.85], [3.63, 11.68, 44.84], [1.55, 13.71, 44.82], [3.63, 13.71, 42.75], [1.55, 11.68, 42.78], [1.55, 11.68, 40.71], [3.63, 11.68, 40.71], [1.55, 13.71, 40.71], [3.63, 13.71, 38.63], [1.55, 11.68, 38.63], [1.55, 11.68, 36.56], [3.63, 11.68, 36.56], [1.55, 13.71, 36.56], [3.63, 13.71, 34.49], [1.55, 11.68, 34.49], [1.55, 11.67, 32.45], [3.63, 11.69, 32.42], [1.56, 13.71, 32.37], [3.63, 13.73, 30.4], [1.54, 11.52, 30.39], [1.52, 11.7, 28.37], [3.59, 11.57, 28.26], [1.53, 13.64, 28.64], [3.63, 9.65, 46.78], [1.55, 7.62, 46.9], [1.55, 7.62, 44.85], [3.63, 7.62, 44.84], [1.55, 9.65, 44.82], [3.63, 9.65, 42.75], [1.55, 7.63, 42.78], [1.55, 7.63, 40.71], [3.63, 7.63, 40.71], [1.55, 9.65, 40.71], [3.63, 9.65, 38.63], [1.55, 7.63, 38.63], [1.55, 7.63, 36.56], [3.63, 7.63, 36.56], [1.55, 9.65, 36.56], [3.63, 9.65, 34.49], [1.55, 7.63, 34.49], [1.55, 7.63, 32.43], [3.63, 7.61, 32.39], [1.56, 9.64, 32.46], [3.62, 9.63, 30.41], [1.58, 7.69, 30.3], [1.59, 7.58, 28.22], [3.68, 7.84, 28.29], [1.57, 9.72, 28.0], [3.63, 5.6, 46.78], [1.55, 3.57, 46.9], [1.55, 3.57, 44.85], [3.63, 3.57, 44.84], [1.55, 5.6, 44.82], [3.63, 5.6, 42.75], [1.55, 3.57, 42.78], [1.55, 3.57, 40.71], [3.63, 3.57, 40.71], [1.55, 5.6, 40.71], [3.63, 5.6, 38.63], [1.55, 3.57, 38.63], [1.55, 3.57, 36.56], [3.63, 3.57, 36.56], [1.55, 5.6, 36.56], [3.63, 5.6, 34.49], [1.55, 3.57, 34.49], [1.54, 3.58, 32.45], [3.61, 3.57, 32.41], [1.55, 5.61, 32.41], [3.6, 5.66, 30.38], [1.5, 3.65, 30.41], [1.44, 3.6, 28.41], [3.52, 3.48, 28.08], [1.5, 5.57, 28.42]], "relaxed_positions_A": [[2.08, 19.83, 7.61], [2.07, 4.02, 6.86], [0.0, 3.36, 8.1], [0.0, 0.77, 8.25], [0.0, 20.23, 10.67], [0.0, 4.18, 10.57], [2.07, 3.38, 11.79], [2.07, 0.84, 11.79], [2.07, 0.0, 14.19], [2.07, 4.22, 14.19], [0.0, 3.38, 15.39], [0.0, 0.84, 15.39], [4.15, 0.0, 17.78], [4.15, 4.22, 17.78], [2.07, 3.38, 18.98], [2.07, 0.84, 18.98], [2.07, 0.0, 21.38], [2.07, 4.22, 21.38], [0.01, 3.49, 22.6], [4.13, 0.98, 22.41], [3.73, 19.97, 24.48], [0.77, 4.1, 25.02], [3.14, 2.68, 25.94], [1.8, 0.6, 25.8], [2.08, 6.3, 7.61], [2.07, 10.78, 6.86], [0.0, 10.13, 8.1], [0.0, 7.54, 8.25], [0.0, 6.71, 10.67], [0.0, 10.94, 10.57], [2.07, 10.14, 11.79], [2.07, 7.6, 11.79], [2.07, 6.76, 14.19], [2.07, 10.98, 14.19], [0.0, 10.14, 15.39], [0.0, 7.6, 15.39], [4.15, 6.76, 17.78], [4.15, 10.98, 17.78], [2.07, 10.14, 18.98], [2.07, 7.6, 18.98], [2.07, 6.76, 21.38], [2.07, 10.98, 21.38], [4.16, 10.28, 22.75], [4.13, 7.64, 22.57], [4.01, 6.48, 24.84], [0.59, 11.21, 25.12], [3.45, 9.72, 26.62], [1.95, 7.67, 25.74], [2.08, 13.07, 7.61], [2.07, 17.54, 6.86], [0.0, 16.89, 8.1], [0.0, 14.3, 8.25], [0.0, 13.47, 10.67], [0.0, 17.7, 10.57], [2.07, 16.9, 11.79], [2.07, 14.36, 11.79], [2.07, 13.52, 14.19], [2.07, 17.74, 14.19], [0.0, 16.9, 15.39], [0.0, 14.36, 15.39], [4.15, 13.52, 17.78], [4.15, 17.74, 17.78], [2.07, 16.9, 18.98], [2.07, 14.36, 18.98], [2.07, 13.52, 21.38], [2.07, 17.74, 21.38], [4.11, 16.78, 22.54], [4.13, 14.28, 22.61], [3.97, 13.64, 25.14], [0.68, 17.83, 24.71], [3.46, 17.54, 26.67], [1.92, 15.01, 25.81], [3.6, 1.53, 46.76], [1.52, 19.79, 46.88], [1.52, 19.79, 44.83], [3.6, 19.79, 44.82], [1.52, 1.53, 44.8], [3.6, 1.53, 42.73], [1.52, 19.79, 42.75], [1.52, 19.79, 40.69], [3.6, 19.79, 40.69], [1.52, 1.54, 40.69], [3.6, 1.54, 38.61], [1.52, 19.79, 38.61], [1.52, 19.79, 36.54], [3.6, 19.79, 36.54], [1.52, 1.54, 36.54], [3.6, 1.54, 34.47], [1.52, 19.79, 34.47], [1.53, 19.78, 32.38], [3.61, 19.8, 32.39], [1.52, 1.53, 32.39], [3.57, 1.5, 30.36], [1.56, 19.71, 30.29], [1.57, 19.88, 28.18], [3.65, 19.66, 28.22], [1.46, 1.61, 28.61], [3.6, 17.76, 46.76], [1.52, 15.73, 46.88], [1.52, 15.73, 44.83], [3.6, 15.73, 44.82], [1.52, 17.76, 44.8], [3.6, 17.76, 42.73], [1.52, 15.73, 42.75], [1.52, 15.73, 40.69], [3.6, 15.73, 40.69], [1.52, 17.76, 40.69], [3.6, 17.76, 38.61], [1.52, 15.73, 38.61], [1.52, 15.73, 36.54], [3.6, 15.73, 36.54], [1.52, 17.76, 36.54], [3.6, 17.76, 34.47], [1.52, 15.73, 34.47], [1.54, 15.74, 32.38], [3.61, 15.72, 32.4], [1.53, 17.76, 32.43], [3.63, 17.76, 30.29], [1.57, 15.82, 30.3], [1.57, 15.6, 28.2], [3.67, 15.87, 28.31], [1.62, 17.77, 27.95], [3.6, 13.7, 46.76], [1.52, 11.68, 46.88], [1.52, 11.68, 44.83], [3.6, 11.68, 44.82], [1.52, 13.7, 44.8], [3.6, 13.7, 42.73], [1.52, 11.68, 42.75], [1.52, 11.68, 40.69], [3.6, 11.68, 40.69], [1.52, 13.71, 40.69], [3.6, 13.71, 38.61], [1.52, 11.68, 38.61], [1.52, 11.68, 36.54], [3.6, 11.68, 36.54], [1.52, 13.71, 36.54], [3.6, 13.71, 34.47], [1.52, 11.68, 34.47], [1.52, 11.67, 32.42], [3.59, 11.69, 32.42], [1.53, 13.71, 32.37], [3.59, 13.72, 30.38], [1.51, 11.51, 30.37], [1.48, 11.7, 28.35], [3.56, 11.58, 28.26], [1.5, 13.63, 28.66], [3.6, 9.65, 46.76], [1.52, 7.62, 46.88], [1.52, 7.62, 44.83], [3.6, 7.62, 44.82], [1.52, 9.65, 44.8], [3.6, 9.65, 42.73], [1.52, 7.62, 42.75], [1.52, 7.62, 40.69], [3.6, 7.62, 40.69], [1.52, 9.65, 40.69], [3.6, 9.65, 38.61], [1.52, 7.62, 38.61], [1.52, 7.62, 36.54], [3.6, 7.62, 36.54], [1.52, 9.65, 36.54], [3.6, 9.65, 34.47], [1.52, 7.62, 34.47], [1.53, 7.62, 32.4], [3.6, 7.61, 32.39], [1.52, 9.64, 32.46], [3.6, 9.63, 30.36], [1.55, 7.68, 30.31], [1.56, 7.57, 28.21], [3.65, 7.81, 28.32], [1.55, 9.7, 28.05], [3.6, 5.59, 46.76], [1.52, 3.56, 46.88], [1.52, 3.56, 44.83], [3.6, 3.56, 44.82], [1.52, 5.59, 44.8], [3.6, 5.59, 42.73], [1.52, 3.56, 42.75], [1.52, 3.56, 40.69], [3.6, 3.56, 40.69], [1.52, 5.59, 40.69], [3.6, 5.59, 38.61], [1.52, 3.56, 38.61], [1.52, 3.56, 36.54], [3.6, 3.56, 36.54], [1.52, 5.59, 36.54], [3.6, 5.59, 34.47], [1.52, 3.56, 34.47], [1.51, 3.57, 32.43], [3.58, 3.57, 32.41], [1.52, 5.61, 32.42], [3.57, 5.65, 30.35], [1.47, 3.65, 30.4], [1.42, 3.59, 28.39], [3.49, 3.47, 28.08], [1.47, 5.56, 28.44]], "largest_force_eV_per_A": 0.045}, "notes_on_the_results": {"warnings": ["The joined cell has rearranged, moving an atom of Cd in CdS by 1.6 Å, and another search could end elsewhere."]}, "run_times": ["structure search with the learned potential PET-MAD and D3 (197 atoms): 636 s on 16 vCPUs (AMD EPYC).", "r²SCAN+rVV10 potentials and edges of a bulk crystal in our DFT code, 2 runs (4 to 5 atoms): 5 to 8 s each on 16 vCPUs (AMD EPYC, Intel Xeon).", "HSE06 band edges of a bulk crystal in our DFT code, 2 runs (4 to 5 atoms): 6 to 23 s each on 16 vCPUs (AMD EPYC, Intel Xeon).", "r²SCAN+rVV10 relaxation of a slab in our DFT code, 5 runs (72 to 197 atoms): 47 to 1,960 s each on 16 vCPUs (AMD EPYC, Intel Xeon).", "r²SCAN+rVV10 single point of a slab in our DFT code, 2 runs (197 atoms): 280 to 406 s each on 60 vCPUs (Intel Xeon).", "r²SCAN+rVV10 single point of a slab in our DFT code, 3 runs (72 to 125 atoms): 51 to 105 s each on 16 vCPUs (AMD EPYC)."]}